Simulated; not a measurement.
{"reaction": "Ir(MeCp)(chd) + NH2 → Ir(cyclo[C(CH2)CHCHCHCH])(chd) + NH3", "what": "Abstraction in the gas: NH2 takes H from C.", "abbreviations": {"MeCp": "methylcyclopentadienyl, C6H7", "chd": "1,3-cyclohexadiene, C6H8"}, "about": "One reaction of two uncharged molecules in the gas. The first is a precursor for atomic layer or chemical vapour deposition, a fragment of one or the product of its earlier exchanges, and the other a co-reactant, etchant, by-product or radical that it may meet. Such reactions run where doses overlap, and are only analogues of those on a surface. The reaction was listed by rule, so the same pair may react faster in another way, and its molecules may never have been made. Each is taken as a monomer, though some, such as BH3 and many of Al's, dimerise. Formulas show which atoms are joined, and no multiple bonds.", "method": {"program": "PySCF 2.15.1, in Gaussian basis sets with density fitting. Elements beyond Kr have scalar-relativistic core potentials, and lighter ones no relativity.", "search": "The learned potential OrbMol-v2 searched each molecule's shapes, conformers and spins. It sought the path from random guesses with the bonds half made, and by drawing the free molecules together, and followed each saddle down on both sides. Isomers of one complex are taken to interconvert freely.", "structures": "The lowest few forms of each molecule and the lowest path's saddles were relaxed in ωB97X-D3(BJ), in def2-TZVP with def2-SVP on C and H. So were that path's intermediates, and the reactants' complex and the deepest one where the potential binds them by over 34 kJ/mol, in one whole spin. That functional also gave the harmonic vibrations (by finite differences), the dipoles, the Mayer bond orders and the Hirshfeld charges, whose free atoms are spherical, spin-restricted Hartree–Fock ones.", "energies": "Single points on those structures in def2-TZVPD, with no counterpoise correction. ωB97M-V is the main method, and each molecule has the spin that is lowest in it. Open shells are unrestricted, and so is a singlet saddle, pair's complex or molecule with a partly filled d shell, where ωB97X-D3(BJ) finds that lower. Those states were tested for stability only in that functional, from which the others start. The d⁰ molecules of Cr, Ru and Os were tested too, unless a doubt says otherwise, but are taken as open shells only where all four functionals prefer that by 8 kJ/mol or more, since exact exchange favours it. Other singlet molecules are restricted and untested. r²SCAN has no exact exchange, and usually puts barriers too low. Spin–orbit coupling is left out, but for the levels of free O, OH and halogen atoms, which are from separate first-order PBE0 runs in our DFT code.", "thermal_terms": "Ideal gases at 1 bar, of rigid rotors with unscaled harmonic vibrations, each in one conformer. The entropy of modes under about 100 cm⁻¹ is damped by Grimme's formula. All the methods share these terms.", "rates": "Transition-state theory from the free reactants over each saddle, with Eckart's tunnelling. That is in series with their meeting, as hard spheres 5 Å across, and with the products' parting, by detailed balance with such a meeting (or for a single product, with its falling apart at kT/h). They're forward rates, in the limit of high pressure, with any complex in a steady state. An error of 10 kJ/mol changes one eightfold at 300 °C. The shared entropies' error can be tenfold too, and isn't in the spread."}, "known_errors": ["Against measurements on small molecules, ωB97M-V missed three of our five marks. Its reaction enthalpies are off by 7 kJ/mol on average (8%) in 27 cases with no transition metal, which passed, and by 20 (24%) in 14 with one, which missed. Its 16 rates of abstraction are off threefold on average, which passed. Its 12 other rates are off twentyfold, and their changes between like cases by 106%, which missed. The worst are its only two of transition metals: Ti(NMe2)4 with NH3 is ten million times too slow, for no known reason, and Fe(CO)4 with H2, which changes spin, 20,000 times too fast. Its 20 activation energies are off by 7 kJ/mol (42%), which missed. In that order CCSD(T), which lacks that Ti case, is off by 6%, 16%, elevenfold, eightfold and 21%. Four more cases have no calculated rate. Nearly all the rates are of silanes and germanes, and none is of Mo, W, Ru, Rh or Ir, nor of an exchange between centres, a silylation, an addition to an oxo or a transfer of O.", "In 47 random cases with a rate, most of them small, a separate search from other random starts gave one over ten times higher in 1 (2%), by 300,000 times, and over ten times lower in 2.", "DFT refines only the potential's lowest saddle for a stage, unless that fails. "], "molecules": {"Ir(MeCp)(chd)": {"spin": "singlet", "reacting_bonds": ["C–H 1.10 Å, order 0.96"], "charges_e": ["Ir +0.15", "C -0.11"], "dipole_D": 1.13, "symmetry_number": 1}, "NH2": {"spin": "doublet", "dipole_D": 1.95, "symmetry_number": 2}, "Ir(cyclo[C(CH2)CHCHCHCH])(chd)": {"spin": "doublet", "charges_e": ["Ir +0.16"], "dipole_D": 0.52, "symmetry_number": 1}, "NH3": {"spin": "singlet", "reacting_bonds": ["N–H 1.01 Å, order 1.00"], "charges_e": ["N -0.33"], "dipole_D": 1.7, "symmetry_number": 3}}, "reaction_enthalpy_at_298_K_kJ_mol": {"ωB97M-V": -57.9, "PW6B95-D3(BJ)": -66.0, "PBE0-D3(BJ)": -63.2, "r²SCAN-D4": -68.0, "range": "10.1 kJ/mol, 16% of their mean size", "signs": "agree"}, "of_which_zero_point_kJ_mol": 3.8, "reaction_entropy_at_298_K_J_mol_K": -1.0, "ωB97M-V_reaction_free_energy_at_1_bar_kJ_mol": {"100 °C": -57.5, "200 °C": -57.5, "300 °C": -57.6, "400 °C": -57.7}, "paths": [{"whole_spin": "doublet", "tries": 224, "path": "The lowest found. A lower one may exist.", "stages": [{"saddle_between": "the reactants' complex and the products' complex, by descents on the potential, whose saddle is like this one", "imaginary_mode_cm-1": "1811i", "enthalpy_over_the_free_reactants_at_298_K_kJ_mol": {"ωB97M-V": 26.6, "PW6B95-D3(BJ)": 14.8, "PBE0-D3(BJ)": 9.2, "r²SCAN-D4": 0.6, "range": "26.0 kJ/mol, 203% of their mean size", "signs": "too near zero to tell"}, "of_which_zero_point_kJ_mol": -1.3, "entropy_at_298_K_J_mol_K": -151.1, "parting": ["C–H 1.28 Å, order 0.62"], "forming": ["N–H 1.32 Å, order 0.47"], "charge_on_the_first_reactants_atoms_e": 0.07, "spin_on_them": 0.45, "structure_Å": "Ir 0.00 0.00 0.00; C 2.31 1.58 1.91; H 2.32 2.35 2.69; H 3.22 0.96 1.94; H 2.43 2.22 0.81; C 1.06 0.79 1.87; C 0.95 -0.65 1.87; H 1.79 -1.34 1.91; C -0.44 -1.01 1.89; H -0.85 -2.02 1.96; C -1.20 0.21 1.83; H -2.28 0.29 1.83; C -0.28 1.31 1.83; H -0.55 2.36 1.82; C 1.00 0.25 -1.84; H 1.93 0.81 -1.92; C -0.28 0.89 -1.89; H -0.39 1.97 -2.03; C -1.38 -0.01 -1.61; H -2.35 0.48 -1.43; C -1.46 -1.36 -2.31; H -2.23 -1.97 -1.81; H -1.81 -1.22 -3.35; C -0.09 -2.05 -2.26; H 0.29 -2.27 -3.28; H -0.16 -3.01 -1.74; C 0.90 -1.16 -1.52; H 1.85 -1.65 -1.27; N 2.28 2.98 -0.26; H 1.29 2.78 -0.40; H 2.30 3.91 0.16"}]}], "rates": {"°C": [100, 200, 300, 400], "log10_rate_constant_cm3_per_molecule_and_s": {"ωB97M-V": [-17.1, -16.6, -16.1, -15.7], "PW6B95-D3(BJ)": [-15.7, -15.4, -15.1, -14.9], "PBE0-D3(BJ)": [-15.0, -14.8, -14.6, -14.4], "r²SCAN-D4": [-14.2, -14.1, -14.0, -13.9], "range": [2.9, 2.5, 2.1, 1.8]}, "ωB97M-V_log10_chance_per_collision": [-7.9, -7.4, -7.0, -6.6], "ωB97M-V_limited_at_300_°C_by": "a saddle", "ωB97M-V_tunnelling_factor_at_the_highest_saddle": [8.6, 3.7, 2.4, 1.9]}, "run_times": ["search over shapes, conformers and spins, with the learned potential OrbMol-v2, 2 runs (27 to 28 atoms): 157 to 219 s each on 16 vCPUs (AMD EPYC).", "ωB97X-D3(BJ) relaxations and vibrations, and single points in four functionals, in PySCF, 2 runs (27 to 28 atoms): 4,936 to 6,047 s each on 8 vCPUs (Intel Xeon).", "search over shapes, conformers and spins, with the learned potential OrbMol-v2, 2 runs (3 to 4 atoms): 9 to 12 s each on 4 vCPUs (AMD EPYC).", "ωB97X-D3(BJ) relaxations and vibrations, and single points in four functionals, in PySCF, 2 runs (3 to 4 atoms): 12 to 16 s each on 4 vCPUs (AMD EPYC).", "search for a reaction's path, with the learned potential OrbMol-v2, 2 runs (31 atoms): 1,337 to 1,966 s each on 16 vCPUs (AMD EPYC).", "ωB97X-D3(BJ) saddle search and vibrations, and single points in four functionals, in PySCF (31 atoms): 4,005 s on 16 vCPUs (AMD EPYC).", "ωB97X-D3(BJ) relaxation of a complex, its vibrations, and single points in four functionals, in PySCF (31 atoms): 6,399 s on 16 vCPUs (AMD EPYC)."]}